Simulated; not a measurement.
{"material": "amorphous Si₇₃Al₂₁La₆ oxynitride with 35% N", "family": "silicate, aluminate and oxynitride glasses", "design": {"Al": 21, "Mg": 0, "Sr": 0, "La": 6, "Y": 0, "Sc": 0, "Ta": 0, "Ti": 0, "nitrogen": 35}, "nominal_atomic_percent": {"Si": 28.21, "Al": 8.12, "La": 2.32, "O": 39.88, "N": 21.47}, "method": "One small cell of this glass, which a learned potential quenched from the melt. r²SCAN in the DFT code relaxed the atoms without spin, in a cell whose volume the potential had set, and HSE06 was run on the result. A gap lies between a cell's highest filled and lowest empty levels at Γ, so tail and defect states count. The formation energy is from the elements' crystals and O₂ and N₂ molecules, with no correction. The quench is many orders of magnitude faster than any real melt's, and the glass has no hydrogen or pores, so a deposited film may be denser or lighter. This composition may crystallise, unmix or lose nitrogen when it is really melted.", "check_against_measurements": "None of these values has been checked against measurements.", "atoms_in_the_cell": {"Al": 7, "La": 2, "N": 17, "O": 32, "Si": 22}, "shows_crystalline_order": false, "formation_energy_ev_per_atom": -2.276, "r2scan_gap_ev": 3.198, "hse06_gap_ev": 4.258, "relaxation": {"converged": true, "steps": 8, "energy_change_ev": -0.13, "largest_force_left_ev_per_angstrom": 0.021}, "structure_from_the_learned_potential": {"cubic_cell_side_angstrom": 10.025, "positions_angstrom": {"Al": [[1.182, 6.998, 3.96], [4.488, 9.798, 8.343], [9.472, 4.779, 5.159], [2.014, 1.102, 4.063], [0.525, 2.239, 0.411], [4.122, 5.477, 6.609], [9.48, 1.415, 3.518]], "La": [[6.059, 8.175, 5.996], [9.029, 5.387, 0.907]], "N": [[9.059, 9.15, 9.88], [3.736, 1.298, 4.76], [2.823, 1.088, 2.373], [1.128, 7.864, 5.614], [1.883, 1.283, 9.653], [0.061, 4.358, 6.782], [1.085, 3.768, 1.358], [5.268, 4.913, 7.938], [2.751, 9.619, 7.543], [0.476, 0.231, 4.439], [4.4, 0.264, 0.141], [6.289, 6.026, 9.917], [3.844, 4.483, 0.691], [5.266, 2.616, 2.433], [7.071, 0.978, 0.974], [7.669, 4.563, 4.8], [1.433, 6.239, 0.648]], "O": [[2.501, 7.279, 2.907], [7.93, 3.582, 1.714], [5.763, 2.664, 5.67], [9.642, 1.23, 1.665], [3.882, 1.873, 7.616], [0.87, 2.605, 3.783], [7.026, 7.062, 3.742], [0.757, 5.117, 3.968], [5.306, 10.012, 2.794], [0.987, 7.772, 8.259], [8.27, 9.301, 2.554], [5.541, 5.16, 2.84], [2.034, 8.962, 0.908], [6.297, 8.458, 0.963], [8.051, 1.919, 4.348], [2.805, 4.41, 6.267], [3.413, 7.09, 6.863], [7.288, 6.871, 7.248], [9.513, 2.884, 9.18], [5.278, 5.927, 5.301], [7.991, 2.741, 6.891], [9.592, 7.114, 3.134], [8.493, 8.605, 5.073], [3.977, 7.277, 0.669], [1.464, 2.217, 7.111], [8.12, 4.836, 8.571], [9.636, 9.635, 7.134], [6.056, 3.267, 9.98], [5.31, 8.241, 8.546], [1.963, 4.27, 8.778], [5.452, 0.246, 6.804], [3.067, 4.119, 3.237]], "Si": [[8.347, 8.036, 3.528], [5.185, 4.592, 9.631], [2.148, 4.761, 0.313], [1.483, 3.912, 3.011], [2.451, 7.428, 1.274], [4.357, 1.292, 3.124], [6.676, 2.613, 1.331], [10.015, 9.151, 5.567], [5.424, 7.495, 10.016], [4.407, 4.103, 2.305], [9.918, 8.914, 8.557], [6.395, 5.554, 4.164], [2.357, 1.204, 8.009], [8.526, 0.07, 1.107], [7.344, 2.931, 5.387], [8.962, 3.609, 7.855], [6.771, 5.74, 8.243], [2.796, 0.395, 0.807], [4.66, 1.571, 6.159], [1.639, 3.87, 7.212], [2.136, 8.076, 7.028], [5.716, 9.965, 1.185]]}}, "structure_relaxed_by_dft": {"cubic_cell_side_angstrom": 10.025, "positions_angstrom": {"Al": [[1.19, 7.006, 3.961], [4.497, 9.815, 8.35], [9.483, 4.791, 5.138], [2.031, 1.061, 4.043], [0.521, 2.227, 0.396], [4.116, 5.437, 6.608], [9.482, 1.424, 3.542]], "La": [[5.999, 8.186, 6.046], [9.032, 5.37, 0.849]], "N": [[9.086, 9.169, 9.9], [3.75, 1.274, 4.751], [2.821, 1.089, 2.351], [1.108, 7.844, 5.634], [1.843, 1.237, 9.614], [0.059, 4.367, 6.772], [1.117, 3.735, 1.332], [5.271, 4.904, 7.929], [2.769, 9.61, 7.494], [0.477, 0.214, 4.444], [4.391, 0.251, 0.142], [6.299, 6.037, 9.899], [3.865, 4.49, 0.68], [5.275, 2.621, 2.417], [7.069, 0.984, 0.984], [7.668, 4.573, 4.812], [1.447, 6.223, 0.67]], "O": [[2.492, 7.323, 2.909], [7.951, 3.584, 1.749], [5.75, 2.682, 5.651], [9.63, 1.223, 1.677], [3.854, 1.885, 7.606], [0.88, 2.603, 3.792], [7.001, 7.083, 3.777], [0.78, 5.113, 3.945], [5.286, 10.015, 2.78], [1.02, 7.789, 8.298], [8.278, 9.275, 2.564], [5.538, 5.168, 2.853], [2.028, 8.955, 0.896], [6.302, 8.476, 0.941], [8.042, 1.925, 4.361], [2.8, 4.37, 6.248], [3.396, 7.043, 6.888], [7.283, 6.882, 7.227], [9.504, 2.922, 9.181], [5.269, 5.922, 5.308], [7.973, 2.742, 6.899], [9.567, 7.092, 3.204], [8.465, 8.637, 5.103], [3.979, 7.28, 0.668], [1.417, 2.204, 7.104], [8.117, 4.861, 8.54], [9.678, 9.644, 7.157], [6.106, 3.291, 9.981], [5.304, 8.24, 8.536], [1.987, 4.274, 8.76], [5.474, 0.283, 6.827], [3.081, 4.115, 3.228]], "Si": [[8.331, 8.037, 3.578], [5.207, 4.591, 9.625], [2.165, 4.753, 0.303], [1.497, 3.888, 2.993], [2.457, 7.435, 1.275], [4.352, 1.303, 3.109], [6.697, 2.628, 1.336], [10.005, 9.153, 5.59], [5.416, 7.504, 10.015], [4.418, 4.108, 2.291], [9.967, 8.941, 8.593], [6.387, 5.567, 4.177], [2.338, 1.185, 7.973], [8.516, 0.064, 1.127], [7.333, 2.934, 5.399], [8.945, 3.62, 7.842], [6.76, 5.755, 8.221], [2.786, 0.382, 0.786], [4.653, 1.578, 6.163], [1.634, 3.848, 7.207], [2.137, 8.051, 7.042], [5.705, 9.972, 1.184]]}}, "run_times": ["a learned potential's quench at 7 K/ps in LAMMPS, 4 melts to a run, 4 runs (401 atoms): 4,833 to 5,341 s each on 4 vCPUs (AMD EPYC).", "a learned potential's quench of 6 small cells in LAMMPS (80 atoms): 293 s on 4 vCPUs (AMD EPYC).", "r²SCAN relaxation, 6 runs (80 to 83 atoms): 22 to 35 s each on 16 vCPUs (AMD EPYC).", "r²SCAN single point, 6 runs (80 to 83 atoms): 5 to 10 s each on 16 vCPUs (AMD EPYC).", "HSE06 single point, 6 runs (80 to 83 atoms): 10 to 26 s each on 16 vCPUs (AMD EPYC, Intel Xeon)."]}